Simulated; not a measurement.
{"formula": "Cu3TaTe3Se", "space_group": "R3m", "property": "surface energy and band edges", "of": {"face": "(0 1 -1 2)", "terminations": ["2 Cu, with Se (out of TeSe) at 0.09 Å and CuTaTe2 at 2.06 Å beneath it as cut", "Te (out of TeSe), with CuTaTe2 at 2.18 Å beneath it as cut"]}, "method": {"name": "r²SCAN+rVV10 on a slab", "program": "dft"}, "notes": ["The cut isn't flat, but goes round some atoms.", "The cut breaks 8.3 Cu–Te (2.58 Å) bonds per nm², besides 4.2 Cu–Ta (2.94 Å) contacts, for the two new faces together.", "The slab's two sides differ, so its energy and stress are their means, and any pair of numbers is in the order of the terminations.", "The slab is bare and stoichiometric. A learned potential (PET-OMat) chose its cut.", "The values leave out spin–orbit coupling.", "The remaining notes are on the crystal's structure and ground state.", "r²SCAN+rVV10 puts Cu's and Ag's filled d levels too high, so such a compound's gap is typically 0.6 to 1.1 eV too narrow, and can close."], "caution": "Some of these results are doubtful; see the notes after them.", "values": {"mean_surface_energy_J_per_m2": null, "ionisation_energy_eV": null, "electron_affinity_eV": null}, "structure": {"cell": {"a": 8.21, "c": 10.213}, "sites": [["Cu", "9b", 0.1645, 0.8355, 0], ["Ta", "3a", 0, 0, 0.1674], ["Te", "9b", 0.1757, 0.8243, 0.2537], ["Se", "3a", 0, 0, 0.9283]], "relaxed_in": "r²SCAN+rVV10", "starting_structure": "a guess, made by putting other elements into another crystal's structure, and relaxing or resizing it with learned potentials", "slab": {"atoms": 40, "thickness_A": 20.7, "surface_cell": {"a": 5.84, "b": 8.21, "gamma": 90.0}}}, "ground_state": {"method": "r²SCAN+rVV10", "program": "dft", "energy_above_hull_meV_per_atom": 2, "magnetic_order": "none"}, "notes_on_the_results": {"notes": ["As cut, the slab has an electric field inside, from a polar cut or from charge that passes between its sides, and it wasn't relaxed. Another termination of this face needn't have one. Such a field tilts a slab's levels, and makes its energy depend on its thickness. So its figures are unreliable, and none is given as a value."], "on_the_method": {"known_error": "None applies, since it gives no value."}}, "run_times": {"this_property": ["The learned potential PET-OMat, first guess at the structure, which DFT may not use (8 atoms): 11 s on 4 vCPUs (AMD EPYC).", "The learned potential PET-OMat, screening and relaxations of candidate slabs, 4 runs (at most 128 atoms): from 42 s (1 face) to 2.4 min (12 faces) on 16 vCPUs, summing to 5.5 min.", "r²SCAN+rVV10 single point, 19 runs: from 20 s (24 atoms, 12 k-points, cell with vacuum) to 2.3 min (40 atoms, 70 k-points, cell with vacuum) on 16 vCPUs (AMD EPYC), summing to 16 min.", "r²SCAN+rVV10 single point, 8 runs: from 15 s (8 atoms, 80 k-points) to 46 s (32 atoms, 9 k-points, cell with vacuum) on 4 vCPUs (AMD EPYC), summing to 3.4 min.", "r²SCAN+rVV10 relaxation in a fixed cell, 9 runs (cell with vacuum): from 17 s (32 atoms, 4 k-points, 5 steps) to 69 s (64 atoms, 4 k-points, 5 steps) on 16 vCPUs (AMD EPYC), summing to 5.5 min.", "r²SCAN+rVV10 single point with band energies, 4 runs (cell with vacuum): from 1.8 min (40 atoms, 12 k-points, bands at 29 k-points) to 1.9 min (64 atoms, 9 k-points, bands at 16 k-points) on 16 vCPUs (AMD EPYC), summing to 7.3 min.", "r²SCAN+rVV10 single point with band energies, 2 runs (8 atoms, bands at 1 k-point): 8 s (32 k-points) and 10 s (108 k-points) on 4 vCPUs (AMD EPYC).", "HSE06 single point with band energies (8 atoms, 108 k-points, bands at 3 k-points): 84 s on 16 vCPUs (AMD EPYC).", "HSE06 single point, 4 runs (cell with vacuum): from 65 s (24 atoms, 6 k-points) to 2.9 min (32 atoms, 9 k-points) on 16 vCPUs (AMD EPYC), summing to 7.7 min.", "Together these used 12 vCPU-hours.", "These runs were for 6 cuts of its faces together."]}}